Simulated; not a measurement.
{"series": "The ideal strength of rock-salt ZrN in tension along [1 1 1], by pressure", "what_changes": "the hydrostatic pressure", "about": "These values are gathered from the members' own records, and the series may have further members that aren't given here. A pair of members is compared in the methods that have both. The methods disagree on it if two put it in opposite orders, each by more than any stated margin, and it's otherwise too close to tell if one is within that margin. Signs are counted likewise. A percentage is null where the mean size is within the margin. Agreement between methods doesn't show that they're right.", "quantities": [{"quantity": "the peak stress, in GPa", "methods_and_checks": [{"for": ["-2 GPa", "4 GPa", "8 GPa"], "about": "The ideal strength is the first peak of the true stress against the engineering strain, along a path that keeps the cell's periodicity and the symmetry that the load leaves. It is an upper bound for a crystal with no defects, and real ones usually fail far below it. Each functional followed its own path in VASP 6.6.1 (a patched build). Values of this sort haven't been checked against measurements."}, {"for": ["0 GPa"], "about": "The ideal strength is the first peak of the true stress against the engineering strain, along a path that keeps the cell's periodicity and the symmetry that the load leaves. It is an upper bound for a crystal with no defects, and real ones usually fail far below it. Each functional followed its own path in VASP 6.6.1 (a patched build). On the cases calculated so far, the main method missed its check against published measurements, most of them taken from abstracts or at second hand: the limit in tension should be at least the strength of the best whiskers, nanowires and sheets, and was 2.4 times that at the median of 31 axes. But it was over 10% below in 5, mostly fcc metals along [1 1 0], whose measurements are themselves doubtful. Over all, the order was right in 84% of the pairs whose measurements differ by over 30%."}], "members": [{"member": "-2 GPa", "note": "In r²SCAN the path becomes unstable at about 18.5% strain and 56.2 GPa, which is 62% of its highest stress, by a soft phonon at q = (0.5, 0.5, 0). Beyond that the crystal would leave this path. It may fail there, or turn into a less symmetric form that carries more, which wasn't followed.", "r2SCAN": 91.1, "PBEsol": 90.5, "RPBE": 79.4}, {"member": "0 GPa", "note": "In r²SCAN the path becomes unstable at about 19.0% strain and 58.8 GPa, which is 62% of its highest stress, by a soft phonon at q = (0.5, 0.5, 0). Beyond that the crystal would leave this path. It may fail there, or turn into a less symmetric form that carries more, which wasn't followed.", "r2SCAN": 94.1, "PBEsol": 93.3, "RPBE": 82.4}, {"member": "4 GPa", "note": "In r²SCAN the path becomes unstable at about 20.1% strain and 64.3 GPa, which is 64% of its highest stress, by a soft phonon at q = (0.5, 0.5, 0). Beyond that the crystal would leave this path. It may fail there, or turn into a less symmetric form that carries more, which wasn't followed.", "r2SCAN": 99.8, "PBEsol": 98.5, "RPBE": 88.1}, {"member": "8 GPa", "note": "In r²SCAN the path becomes unstable at about 21.0% strain and 69.2 GPa, which is 66% of its highest stress, by a soft phonon at q = (0.5, 0.5, 0). Beyond that the crystal would leave this path. It may fail there, or turn into a less symmetric form that carries more, which wasn't followed.", "r2SCAN": 105.0, "PBEsol": 103.4, "RPBE": 93.3}], "agreement": {"margin": 0.2, "all methods": {"on_each_member's_sign": {"agree": 4, "disagree": 0}, "on_each_pair's_order": {"agree": 6, "disagree": 0}}, "PBEsol against r2SCAN": {"on_each_member's_sign": {"agree": 4, "disagree": 0}, "on_each_pair's_order": {"agree": 6, "disagree": 0}, "mean_difference": -1.07, "mean_absolute_difference_as_percent_of_the_mean_size": 1.1, "mean_absolute_difference_in_changes_between_members_as_percent_of_their_mean_size": 7.4}, "RPBE against r2SCAN": {"on_each_member's_sign": {"agree": 4, "disagree": 0}, "on_each_pair's_order": {"agree": 6, "disagree": 0}, "mean_difference": -11.7, "mean_absolute_difference_as_percent_of_the_mean_size": 12.0, "mean_absolute_difference_in_changes_between_members_as_percent_of_their_mean_size": 0.0}}}, {"quantity": "the strain at the peak, in per cent", "methods_and_checks": [{"for": ["-2 GPa", "4 GPa", "8 GPa"], "about": "The ideal strength is the first peak of the true stress against the engineering strain, along a path that keeps the cell's periodicity and the symmetry that the load leaves. It is an upper bound for a crystal with no defects, and real ones usually fail far below it. Each functional followed its own path in VASP 6.6.1 (a patched build). Values of this sort haven't been checked against measurements."}, {"for": ["0 GPa"], "about": "The ideal strength is the first peak of the true stress against the engineering strain, along a path that keeps the cell's periodicity and the symmetry that the load leaves. It is an upper bound for a crystal with no defects, and real ones usually fail far below it. Each functional followed its own path in VASP 6.6.1 (a patched build). On the cases calculated so far, the main method missed its check against published measurements, most of them taken from abstracts or at second hand: the limit in tension should be at least the strength of the best whiskers, nanowires and sheets, and was 2.4 times that at the median of 31 axes. But it was over 10% below in 5, mostly fcc metals along [1 1 0], whose measurements are themselves doubtful. Over all, the order was right in 84% of the pairs whose measurements differ by over 30%."}], "members": [{"member": "-2 GPa", "note": "In r²SCAN the path becomes unstable at about 18.5% strain and 56.2 GPa, which is 62% of its highest stress, by a soft phonon at q = (0.5, 0.5, 0). Beyond that the crystal would leave this path. It may fail there, or turn into a less symmetric form that carries more, which wasn't followed.", "r2SCAN": 42.5, "PBEsol": 42.5, "RPBE": 42.5}, {"member": "0 GPa", "note": "In r²SCAN the path becomes unstable at about 19.0% strain and 58.8 GPa, which is 62% of its highest stress, by a soft phonon at q = (0.5, 0.5, 0). Beyond that the crystal would leave this path. It may fail there, or turn into a less symmetric form that carries more, which wasn't followed.", "r2SCAN": 42.5, "PBEsol": 42.5, "RPBE": 42.5}, {"member": "4 GPa", "note": "In r²SCAN the path becomes unstable at about 20.1% strain and 64.3 GPa, which is 64% of its highest stress, by a soft phonon at q = (0.5, 0.5, 0). Beyond that the crystal would leave this path. It may fail there, or turn into a less symmetric form that carries more, which wasn't followed.", "r2SCAN": 42.5, "PBEsol": 42.5, "RPBE": 42.5}, {"member": "8 GPa", "note": "In r²SCAN the path becomes unstable at about 21.0% strain and 69.2 GPa, which is 66% of its highest stress, by a soft phonon at q = (0.5, 0.5, 0). Beyond that the crystal would leave this path. It may fail there, or turn into a less symmetric form that carries more, which wasn't followed.", "r2SCAN": 42.5, "PBEsol": 42.5, "RPBE": 42.5}], "agreement": {"margin": 2.0, "all methods": {"on_each_member's_sign": {"agree": 4, "disagree": 0}, "on_each_pair's_order": {"agree": 0, "disagree": 0, "too_close_to_tell": 6}}, "PBEsol against r2SCAN": {"on_each_member's_sign": {"agree": 4, "disagree": 0}, "on_each_pair's_order": {"agree": 0, "disagree": 0, "too_close_to_tell": 6}, "mean_difference": 0.0, "mean_absolute_difference_as_percent_of_the_mean_size": 0.0, "mean_absolute_difference_in_changes_between_members_as_percent_of_their_mean_size": null}, "RPBE against r2SCAN": {"on_each_member's_sign": {"agree": 4, "disagree": 0}, "on_each_pair's_order": {"agree": 0, "disagree": 0, "too_close_to_tell": 6}, "mean_difference": 0.0, "mean_absolute_difference_as_percent_of_the_mean_size": 0.0, "mean_absolute_difference_in_changes_between_members_as_percent_of_their_mean_size": null}}}]}